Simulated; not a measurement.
{"material": "amorphous Si₆₄Mg₁₉La₁₇ oxide", "family": "silicate, aluminate and oxynitride glasses", "design": {"Al": 0, "Mg": 19, "Sr": 0, "La": 17, "Y": 0, "Sc": 0, "Ta": 0, "Ti": 0, "nitrogen": 0}, "nominal_atomic_percent": {"Si": 23.49, "Mg": 6.97, "La": 6.24, "O": 63.3}, "method": "One small cell of this glass, which a learned potential quenched from the melt. r²SCAN in the DFT code relaxed the atoms without spin, in a cell whose volume the potential had set, and HSE06 was run on the result. A gap lies between a cell's highest filled and lowest empty levels at Γ, so tail and defect states count. The formation energy is from the elements' crystals and O₂ and N₂ molecules, with no correction. The quench is many orders of magnitude faster than any real melt's, and the glass has no hydrogen or pores, so a deposited film may be denser or lighter. This composition may crystallise or unmix when it is really melted.", "check_against_measurements": "None of these values has been checked against measurements.", "atoms_in_the_cell": {"La": 6, "Mg": 5, "O": 52, "Si": 19}, "shows_crystalline_order": false, "formation_energy_ev_per_atom": -3.095, "r2scan_gap_ev": 4.771, "hse06_gap_ev": 6.074, "relaxation": {"converged": true, "steps": 7, "energy_change_ev": -0.137, "largest_force_left_ev_per_angstrom": 0.029}, "structure_from_the_learned_potential": {"cubic_cell_side_angstrom": 10.554, "positions_angstrom": {"La": [[8.438, 7.659, 10.229], [0.769, 6.065, 2.321], [8.781, 9.927, 2.314], [5.469, 1.146, 4.351], [4.587, 7.634, 5.638], [4.33, 4.722, 2.35]], "Mg": [[8.479, 0.307, 7.461], [3.487, 5.345, 8.08], [6.787, 4.652, 10.33], [2.245, 4.31, 4.871], [6.183, 2.716, 8.248]], "O": [[0.932, 8.628, 9.491], [6.942, 0.903, 8.574], [4.664, 7.053, 7.889], [4.692, 3.961, 7.451], [2.212, 4.47, 2.922], [9.099, 5.833, 1.495], [7.964, 10.085, 0.086], [6.249, 6.502, 9.963], [6.202, 8.965, 9.131], [7.604, 4.059, 8.61], [5.285, 6.827, 3.491], [2.708, 4.526, 9.66], [1.643, 2.36, 8.37], [2.3, 9.291, 1.115], [10.362, 8.374, 1.267], [4.245, 3.748, 4.717], [7.245, 8.048, 1.855], [1.287, 0.217, 4.876], [4.759, 2.253, 2.102], [7.304, 10.387, 5.964], [2.711, 5.914, 6.24], [2.974, 6.809, 1.713], [10.137, 3.891, 7.715], [1.586, 9.745, 7.253], [6.306, 9.171, 4.0], [3.308, 1.981, 10.396], [4.676, 8.886, 2.034], [7.165, 7.646, 5.879], [10.126, 1.419, 6.645], [8.965, 8.962, 4.352], [9.476, 9.253, 7.992], [0.289, 0.24, 0.533], [7.961, 6.09, 3.932], [9.219, 2.003, 1.353], [1.258, 2.839, 5.444], [0.892, 2.881, 0.255], [5.659, 3.078, 10.235], [6.72, 4.821, 1.787], [9.973, 1.592, 3.855], [9.242, 6.044, 8.989], [0.688, 6.072, 4.654], [4.011, 7.995, 10.178], [3.825, 10.054, 5.59], [8.754, 3.856, 3.211], [9.784, 1.704, 9.171], [6.256, 2.611, 5.992], [2.114, 8.23, 5.191], [8.558, 5.437, 6.477], [5.436, 0.477, 0.168], [0.611, 7.34, 7.148], [6.059, 5.364, 5.659], [7.512, 1.391, 3.187]], "Si": [[0.865, 9.271, 0.415], [5.285, 7.6, 9.281], [4.812, 1.958, 0.501], [1.41, 6.854, 5.835], [7.522, 6.08, 5.469], [2.233, 9.802, 5.75], [8.86, 4.865, 7.988], [3.499, 8.203, 1.132], [5.29, 3.919, 5.957], [0.438, 8.77, 7.932], [5.923, 8.109, 2.741], [10.309, 1.734, 0.172], [7.593, 9.075, 5.13], [8.073, 5.205, 2.558], [8.811, 2.296, 2.936], [2.215, 3.019, 9.796], [6.631, 10.447, 9.788], [0.407, 1.564, 5.163], [0.086, 2.396, 7.911]]}}, "structure_relaxed_by_dft": {"cubic_cell_side_angstrom": 10.554, "positions_angstrom": {"La": [[8.453, 7.632, 10.22], [0.722, 6.139, 2.436], [8.764, 9.927, 2.282], [5.443, 1.194, 4.247], [4.602, 7.685, 5.714], [4.271, 4.777, 2.311]], "Mg": [[8.508, 0.288, 7.502], [3.508, 5.314, 8.095], [6.79, 4.575, 10.288], [2.221, 4.329, 4.859], [6.16, 2.681, 8.206]], "O": [[0.967, 8.646, 9.509], [6.928, 0.881, 8.559], [4.608, 7.046, 7.97], [4.672, 3.922, 7.414], [2.172, 4.525, 2.908], [9.076, 5.892, 1.474], [7.982, 10.081, 0.049], [6.295, 6.445, 9.937], [6.227, 8.92, 9.148], [7.599, 3.996, 8.544], [5.239, 6.879, 3.516], [2.768, 4.486, 9.688], [1.65, 2.379, 8.362], [2.344, 9.406, 1.084], [10.418, 8.398, 1.289], [4.233, 3.786, 4.665], [7.172, 8.102, 1.841], [1.24, 0.188, 4.859], [4.745, 2.235, 2.078], [7.36, 10.343, 6.016], [2.756, 5.906, 6.267], [2.897, 6.912, 1.818], [10.152, 3.896, 7.703], [1.586, 9.763, 7.238], [6.319, 9.22, 4.032], [3.296, 1.922, 10.393], [4.635, 8.973, 2.134], [7.189, 7.626, 5.866], [10.143, 1.414, 6.656], [8.979, 8.951, 4.324], [9.51, 9.248, 7.997], [0.272, 0.249, 0.526], [7.9, 6.067, 3.891], [9.233, 2.017, 1.341], [1.312, 2.806, 5.427], [0.909, 2.878, 0.242], [5.627, 3.033, 10.19], [6.713, 4.764, 1.752], [9.955, 1.613, 3.878], [9.183, 6.033, 8.922], [0.688, 6.005, 4.772], [4.085, 7.941, 10.313], [3.791, 10.075, 5.567], [8.825, 3.89, 3.154], [9.786, 1.713, 9.165], [6.225, 2.616, 5.906], [2.126, 8.203, 5.221], [8.55, 5.374, 6.409], [5.448, 0.44, 0.174], [0.67, 7.331, 7.219], [6.029, 5.378, 5.693], [7.519, 1.42, 3.139]], "Si": [[0.892, 9.306, 0.423], [5.305, 7.566, 9.335], [4.808, 1.919, 0.483], [1.441, 6.829, 5.897], [7.496, 6.052, 5.444], [2.213, 9.796, 5.733], [8.835, 4.836, 7.933], [3.489, 8.274, 1.213], [5.261, 3.921, 5.919], [0.474, 8.783, 7.955], [5.893, 8.165, 2.786], [10.321, 1.745, 0.164], [7.628, 9.065, 5.138], [8.054, 5.204, 2.507], [8.833, 2.322, 2.922], [2.236, 2.992, 9.796], [6.635, 10.425, 9.775], [0.413, 1.564, 5.165], [0.097, 2.4, 7.911]]}}, "run_times": ["a learned potential's quench at 7 K/ps in LAMMPS, 4 melts to a run, 4 runs (398 to 403 atoms): 4,221 to 4,402 s each on 4 vCPUs (AMD EPYC).", "a learned potential's quench of 6 small cells in LAMMPS (79 atoms): 237 s on 4 vCPUs (AMD EPYC).", "r²SCAN relaxation, 6 runs (79 to 82 atoms): 26 to 58 s each on 16 vCPUs (AMD EPYC).", "r²SCAN single point, 6 runs (79 to 82 atoms): 7 to 12 s each on 16 vCPUs (AMD EPYC).", "HSE06 single point, 6 runs (79 to 82 atoms): 55 to 89 s each on 16 vCPUs (AMD EPYC, Intel Xeon)."]}